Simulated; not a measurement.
{"title": "Ordered monolayers of R–SH (R = benzyl) on bare Cu(100)", "method": "Plane-wave PAW DFT in VASP 6.6.1, at 0 K with no vibrations. rev-vdW-DF2 relaxed the structures, and r²SCAN+rVV10, optB88-vdW and BEEF-vdW are single points on those. The three vdW-DFs use VASP's recommended PAW datasets at 500 eV, and r²SCAN+rVV10 harder ones at 600 eV. The single points have real-space projectors, a dipole correction and on a metal a finer mesh of k-points than the relaxations. Smearing is Gaussian, of 0.15 eV on a metal and otherwise 0.03, and energies are extrapolated to none. At each density, rigid molecules with extended chains were packed from random starts, the learned potential PET-MAD-S with D3 relaxed and varied the best of those, and DFT relaxed the lowest few. The free molecule is the lowest of up to four conformers, with its chain extended.", "known_errors": "This kind of calculation missed our marks against measured monolayers, each of which was compared at its measured density, or else at the one with the lowest energy per molecule. For 33 layers the change of work function was off by 0.5 to 0.6 eV (69 to 87%, by the functional), mostly too negative, which is about as poor as guessing one value. Only 8 of those were measured from a clean face, and there rev-vdW-DF2 was off by 0.4 eV (56%). The tilts of 22 were off by 23° (109%), mostly too large. The thicknesses of 13 were off by 18%, and the densities of 18 by 19%, both mostly too small. The energies are unchecked. A second, harder search of 55 random layers found a packing over 0.1 eV lower for 3 of them, by up to 0.3 eV (16%). It moved their changes of work function, which depend strongly on the packing, by about 0.14 eV (12%) on average, and by up to 1.6 eV. Finer k-points moved 16 layers' energies by at most 0.02 eV (0.3% on average). The layer is a perfect crystal with at most three molecules in its cell, on a flat face. So small a cell can space the heads unevenly, which overstates a layer's crowding. A real layer has disordered chains, domains and pinholes, and may rebuild the face, as thiolates do on Cu, Ag and Au by binding adatoms. The search started from the stated form of the head, with acidic protons free to move, so another form may be lower. No barrier to forming the layer, or to its falling apart, was calculated. The energies leave out the entropy that a gas loses on binding, and any solvent, so they don't by themselves say which density forms. ", "face": {"name": "bare Cu(100)", "made": "The slab was cut from the bulk crystal, with 4 atomic layers. The lowest 2 are held at the bulk's places. It keeps the lattice constants of r²SCAN+rVV10, and was relaxed again in each layer's own cell."}, "molecule": {"formula": "C₇H₈S", "smiles": "SCc1ccccc1", "R": "benzyl"}, "equation": "R–SH → RS* + ½ H₂", "notation": "* marks what is on the face, and a negative energy is downhill from the clean face and the gas. A tilt is from the face's normal, and the thickness runs from the clean face's highest atom to each molecule's highest, both other than H, and is averaged over the cell's molecules. The change of work function is that of the vacuum level over the face, against that under the slab.", "layers": [{"molecules_per_nm²": 5.26, "area_per_molecule_Å²": 19.0, "molecules_in_the_cell": 2, "k_points": "8×6", "energy_of_the_equation_per_molecule_eV": {"rev-vdW-DF2": -1.67, "r²SCAN+rVV10": -1.97, "optB88-vdW": -1.81, "BEEF-vdW": -1.03}, "energy_per_area_in_rev-vdW-DF2_eV_per_nm²": -8.8, "change_of_work_function_eV": {"rev-vdW-DF2": -1.19, "r²SCAN+rVV10": -1.21, "optB88-vdW": -1.19, "BEEF-vdW": -1.04}, "work_function_of_the_clean_slab_eV": {"rev-vdW-DF2": 4.81, "r²SCAN+rVV10": 4.66, "optB88-vdW": 4.83, "BEEF-vdW": 4.74}, "tilt_of_each_tail_degrees": [16, 18], "thickness_Å": 7.2, "each_molecule's_bonds_to_the_face_Å": ["S–Cu 2.25, S–Cu 2.28", "S–Cu 2.32, S–Cu 2.34, S–Cu 2.42, S–Cu 2.47"], "packings_relaxed_with_the_potential": 78, "DFT's_other_packings_above_it_eV_per_molecule": [0.02, 0.05]}, {"molecules_per_nm²": 4.51, "area_per_molecule_Å²": 22.2, "molecules_in_the_cell": 2, "k_points": "5×7", "energy_of_the_equation_per_molecule_eV": {"rev-vdW-DF2": -1.8, "r²SCAN+rVV10": -2.11, "optB88-vdW": -1.93, "BEEF-vdW": -1.23}, "energy_per_area_in_rev-vdW-DF2_eV_per_nm²": -8.1, "change_of_work_function_eV": {"rev-vdW-DF2": -1.36, "r²SCAN+rVV10": -1.39, "optB88-vdW": -1.33, "BEEF-vdW": -1.19}, "work_function_of_the_clean_slab_eV": {"rev-vdW-DF2": 4.81, "r²SCAN+rVV10": 4.65, "optB88-vdW": 4.83, "BEEF-vdW": 4.73}, "tilt_of_each_tail_degrees": [42, 39], "thickness_Å": 6.5, "each_molecule's_bonds_to_the_face_Å": ["S–Cu 2.31, S–Cu 2.37, S–Cu 2.45, S–Cu 2.70", "S–Cu 2.31, S–Cu 2.32, S–Cu 2.36, S–Cu 2.43"], "packings_relaxed_with_the_potential": 79, "DFT's_other_packings_above_it_eV_per_molecule": [0.05, 0.07]}, {"molecules_per_nm²": 3.94, "area_per_molecule_Å²": 25.4, "molecules_in_the_cell": 2, "k_points": "5×7", "energy_of_the_equation_per_molecule_eV": {"rev-vdW-DF2": -1.85, "r²SCAN+rVV10": -2.19, "optB88-vdW": -1.96, "BEEF-vdW": -1.28}, "energy_per_area_in_rev-vdW-DF2_eV_per_nm²": -7.3, "change_of_work_function_eV": {"rev-vdW-DF2": -1.41, "r²SCAN+rVV10": -1.47, "optB88-vdW": -1.35, "BEEF-vdW": -1.26}, "work_function_of_the_clean_slab_eV": {"rev-vdW-DF2": 4.82, "r²SCAN+rVV10": 4.66, "optB88-vdW": 4.83, "BEEF-vdW": 4.74}, "tilt_of_each_tail_degrees": [54, 56], "thickness_Å": 6.2, "each_molecule's_bonds_to_the_face_Å": ["S–Cu 2.27, S–Cu 2.32, S–Cu 2.48, S–Cu 2.50", "S–Cu 2.32, S–Cu 2.32, S–Cu 2.33, S–Cu 2.34"], "packings_relaxed_with_the_potential": 78, "DFT's_other_packings_above_it_eV_per_molecule": [0.0, 0.01]}], "between_the_densities": {"molecules_per_nm²_with_the_lowest_energy_per_molecule": {"rev-vdW-DF2": 3.94, "r²SCAN+rVV10": 3.94, "optB88-vdW": 3.94, "BEEF-vdW": 3.94}, "one_density_is_within_0.05_eV_of_the_lowest_in_every_method": true, "energy_of_each_added_molecule_eV": {"from 3.94 to 4.51 per nm²": {"rev-vdW-DF2": -1.4, "r²SCAN+rVV10": -1.6, "optB88-vdW": -1.7, "BEEF-vdW": -0.8}, "from 4.51 to 5.26 per nm²": {"rev-vdW-DF2": -0.9, "r²SCAN+rVV10": -1.1, "optB88-vdW": -1.1, "BEEF-vdW": 0.1}}, "note": "An added molecule's energy is a small difference between two layers, which magnifies their errors several times."}, "structure_of_one_layer": {"molecules_per_nm²": 4.51, "cell_Å": [[-7.552, 2.518, 0.0], [-2.518, -5.035, 0.0], [0.0, 0.0, 30.0]], "atoms_Å": ["Cu -6.29 -1.26 1.00 held", "Cu -5.04 0.00 2.78 held", "Cu -3.77 1.25 4.58", "Cu -4.99 -2.50 6.46", "Cu -6.29 1.26 1.00 held", "Cu -7.55 -2.52 2.78 held", "Cu -6.29 -1.25 4.63", "Cu -5.07 -0.03 6.44", "Cu -3.78 -1.26 1.00 held", "Cu -2.52 0.00 2.78 held", "Cu -3.75 -3.77 4.68", "Cu -2.48 -2.54 6.55", "Cu -3.78 1.26 1.00 held", "Cu -5.04 -2.52 2.78 held", "Cu -3.77 -1.28 4.67", "Cu -2.56 0.01 6.47", "Cu -1.26 -1.26 1.00 held", "Cu 0.00 0.00 2.78 held", "Cu -8.83 -1.28 4.66", "Cu -7.54 -0.01 6.38", "Cu -3.78 -3.78 1.00 held", "Cu -2.52 -2.52 2.78 held", "Cu -1.28 -1.23 4.61", "Cu -0.00 -0.01 6.53", "Cu -8.81 -1.26 1.00 held", "Cu -7.55 0.00 2.78 held", "Cu -6.29 1.27 4.63", "Cu -7.57 -2.47 6.46", "S -8.55 1.09 8.15", "C -7.51 0.20 9.46", "C -8.35 -0.37 10.56", "C -8.08 -0.06 11.90", "C -8.83 -0.63 12.94", "C -9.86 -1.52 12.64", "C -10.14 -1.83 11.31", "C -9.39 -1.27 10.28", "H -6.77 0.93 9.83", "H -6.97 -0.59 8.91", "H -7.26 0.62 12.14", "H -8.60 -0.37 13.97", "H -10.45 -1.96 13.44", "H -10.95 -2.52 11.07", "H -9.61 -1.53 9.24", "S -6.31 -3.69 7.97", "C -5.62 -3.26 9.67", "C -6.21 -4.04 10.79", "C -6.15 -5.45 10.80", "C -6.61 -6.16 11.90", "C -7.13 -5.49 13.01", "C -7.21 -4.10 13.00", "C -6.76 -3.38 11.89", "H -5.77 -2.18 9.79", "H -4.54 -3.44 9.55", "H -5.73 -5.98 9.93", "H -6.56 -7.25 11.90", "H -7.49 -6.06 13.88", "H -7.62 -3.56 13.86", "H -6.82 -2.29 11.89"]}, "run_times": ["rev-vdW-DF2 relaxation of a molecule in VASP, with the learned potential PET-MAD-S choosing the steps, 2 runs (16 atoms): 227 to 473 s each on 32 vCPUs (AMD EPYC).", "single points of a molecule in VASP, in rev-vdW-DF2, optB88-vdW, BEEF-vdW (16 atoms): 255 s on 32 vCPUs (AMD EPYC).", "single points of a molecule in VASP, in r²SCAN+rVV10 (16 atoms): 181 s on 32 vCPUs (AMD EPYC).", "rev-vdW-DF2 relaxation of a molecule in VASP, with the learned potential PET-MAD-S choosing the steps (2 atoms): 160 s on 8 vCPUs (AMD EPYC).", "single points of a molecule in VASP, in rev-vdW-DF2, optB88-vdW, BEEF-vdW (2 atoms): 206 s on 8 vCPUs (AMD EPYC).", "single points of a molecule in VASP, in r²SCAN+rVV10 (2 atoms): 183 s on 8 vCPUs (AMD EPYC).", "search over packings with the learned potential PET-MAD-S and D3, 3 runs (54 to 62 atoms): 246 to 418 s each on 32 vCPUs (AMD EPYC, Intel Xeon).", "rev-vdW-DF2 relaxation in VASP, with the learned potential PET-MAD-S choosing the steps, 9 runs (54 to 62 atoms): 805 to 1,600 s each on 32 vCPUs (AMD EPYC, Intel Xeon).", "rev-vdW-DF2 relaxation in VASP, with the learned potential PET-MAD-S choosing the steps, 8 runs (24 to 32 atoms): 783 to 1,151 s each on 16 vCPUs (AMD EPYC, Intel Xeon).", "single points in VASP, in rev-vdW-DF2, optB88-vdW, BEEF-vdW, 5 runs (54 to 62 atoms): 1,289 to 2,688 s each on 32 vCPUs (AMD EPYC).", "single points in VASP, in r²SCAN+rVV10, 6 runs (24 to 62 atoms): 797 to 1,694 s each on 32 vCPUs (AMD EPYC, Intel Xeon).", "single points in VASP, in rev-vdW-DF2, with spin, 3 runs (54 to 62 atoms): 497 to 877 s each on 32 vCPUs (AMD EPYC).", "single points in VASP, in rev-vdW-DF2, optB88-vdW, BEEF-vdW, 5 runs (24 to 32 atoms): 1,375 to 3,294 s each on 16 vCPUs (AMD EPYC)."]}